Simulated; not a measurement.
{"formula": "Cu6CmO8Cl", "space_group": "Fm-3m", "property": "magnetic ordering temperature, exchange couplings and magnons", "method": {"name": "r²SCAN linear response, with a classical Monte Carlo", "program": "The DFT code and UppASD 6.0.2", "known_error": "Our tests had too few crystals with such spins to give its error, but a weak ferromagnet's temperature can be over ten times too high."}, "notes": ["These values belong to the calculated collinear order, which may well not be the real one, and another order would have others.", "The spins are turned slightly, with all the electrons free to relax, and the energy is mapped on E = −Σ J e·e over pairs of unit vectors, so a positive J favours parallel spins.", "The response is on a k-mesh of 432 points, with 172 empty bands and a smearing of 0.1 eV.", "The Curie–Weiss temperature is much rougher than an ordering temperature, and can have the wrong sign where couplings compete.", "The remaining notes are on the crystal's structure and ground state.", "Nearly all the compounds of Cm from which the hull is built are copies of like elements' compounds, so a missing competing phase is likelier than usual.", "Without a U, r²SCAN can turn an insulating oxide or halide with moments into a metal.", "r²SCAN can give a metal moments that are too large, or that the real one lacks, and can choose the wrong order."], "caution": "Some of these results are doubtful; see the notes after them.", "values": {"curie_temperature_K": null}, "structure": {"cell": {"a": 9.253}, "sites": [["Cu", "24d", 0, 0.25, 0.25], ["Cm", "4a", 0, 0, 0], ["Cl", "4b", 0.5, 0.5, 0.5], ["O", "32f", 0.1452, 0.1452, 0.1452]], "relaxed_in": "r²SCAN", "starting_structure": "a guess, made by putting other elements into another crystal's structure, with its cell estimated from like compounds, by learned potentials and a fit to DFT's volumes"}, "ground_state": {"method": "r²SCAN", "program": "dft", "energy_above_hull_meV_per_atom": 0, "magnetic_order": "ferrimagnetic", "kind_of_order_is_decided_in_this_method": false}, "notes_on_the_results": {"notes": ["Because of the f moments of Cm, none of the figures below is given as a value.", "An oxide or a halide without a gap is often a false metal, whose couplings can be far from the real crystal's.", "In this calculation it is a metal. Its spins are Cu 0.60 and Cm 6.27 μB, with what they induce around them. Spin–orbit coupling is left out, and the functional describes the f moments of Cm badly, so what follows may be far from the truth.", "The chief couplings in meV, each with the first atom's number of such neighbours and how their spins lie: Cu–Cu −4.81 (5.33 at 3.27 Å, opposed), +3.97 (2.67 at 3.27 Å, parallel), −3.06 to +2.67 (6 at 4.63 Å, parallel), −0.60 (5.33 at 5.67 Å, opposed), −0.34 (2.67 at 5.67 Å, parallel), −0.06 (8 at 5.67 Å, 67% opposed), −0.82 to +3.48 (12 at 6.54 Å, parallel); Cu–Cm −6.72 (0.667 at 3.27 Å, opposed), −0.90 (1.33 at 3.27 Å, parallel), −0.28 (2.67 at 5.67 Å, parallel), −0.10 (1.33 at 5.67 Å, opposed). They are chosen by strength, number and nearness, and the strongest left out is Cm–Cm +0.83 (8 at 6.54 Å, parallel), +0.04 (4 at 6.54 Å, parallel).", "All of one atom's couplings add up to: Cu +47.9, Cm +17.1 meV. In such a sum each counts as positive where it favours this order. The model fades them out between 7 and 14 Å, and each sum is of the faded ones, though the chief couplings are given whole. Pairs that the crystal's symmetry relates have different couplings in this order, which no Heisenberg model on a rigid lattice would give. The couplings are therefore averaged for all but the magnons, and then add up to: Cu +12.6, Cm −4.71 meV. In the model, parallel spins lie 16 meV per spin above this order, with the structure held.", "Cooled in UppASD, the model ends in a spiral or canted state, 3.6 meV per spin below this order. That gain is 41.7% of the cooled state's energy. In that state the Cu–Cm pairs at 3.27 Å that are parallel in this order have a mean cosine of −0.77, and the Cu–Cm pairs at 3.27 Å that are opposed in this order have a mean cosine of +0.99.", "In a classical Monte Carlo (UppASD) the cooled state orders at 31 K, against 70 K in mean field. That state isn't the collinear order that was calculated. Couplings from small turns may not hold so far from the calculated order, so they suggest only that turning some spins would lower it. Pairs with the small moments of Cu carry 99% of the couplings. Such moments change their size as they turn, which the model leaves out, so the temperatures are rough. The Curie–Weiss temperature is −2.2 K. In a ferrimagnet the Curie–Weiss temperature describes only the susceptibility far above the transition, and says little about the transition itself.", "The remaining notes are on the crystal's structure and ground state.", "The magnetic order is undecided, since the lowest states are too close to rank with confidence.", "In its magnetic order, a distortion strains the crystal by up to 0.3% and shifts atoms by up to 0.02 Å, which is averaged out in the structure that is given."]}, "run_times": {"this_property": ["r²SCAN single point (16 atoms, 75 k-points, spin-polarised, light settings): 32 s on 4 vCPUs (Intel Xeon).", "r²SCAN single point with exchange couplings (16 atoms, 432 k-points, spin-polarised): 67 min on 16 vCPUs (Intel Xeon).", "UppASD, classical Heisenberg Monte Carlo temperature scan with the model's ground state and spin waves (7 spins and 1,401 couplings per cell, supercells of some thousands of spins): 30 s on 16 vCPUs (AMD EPYC).", "Together these used 18 vCPU-hours."]}}